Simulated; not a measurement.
{"series": "The cleavage of zinc-blende crystals on (2 1 1)", "what_changes": "the crystal", "about": "These values are gathered from the members' own records, and the series may have further members that aren't given here. A pair of members is compared in the methods that have both. The methods disagree on it if two put it in opposite orders, each by more than any stated margin, and it's otherwise too close to tell if one is within that margin. Signs are counted likewise. A percentage is null where the mean size is within the margin. Agreement between methods doesn't show that they're right.", "quantities": [{"quantity": "the lowest relaxed work of separation, in J/m²", "methods_and_checks": ["The work of separation is the energy to part the crystal at a cut, per unit area, and so is the sum of the two new faces' energies. The rigid one moves the two sides apart with no atom relaxed, and the traction is its slope with the opening. r²SCAN relaxed a member in VASP 6.6.1 (a patched build), and any other functional is a single point on its structures, strained to its own lattice but for HSE06 and r²SCAN+rVV10. On the cases calculated so far, the main method missed its check against published measurements, most of them taken from abstracts or at second hand: Griffith's toughness was off by 31% (0.18 MPa√m) at the median of 37 measured planes of brittle crystals, and too low in 25, and the order was right in 92% of the pairs whose measurements differ by over 30%. The plane of lowest toughness was one that is seen to cleave most readily in 36 of 47 crystals."], "members": [{"member": "GaAs", "note": "From either of two starts, a single point for PBEsol's value kept under half the moments of the state that it repeats, so it may be another magnetic state's. Even in the plane's own cell, the clean faces are a reconstruction that the search found, and which may need heat to form. Relaxed as they were cut, their work without spin is 0.31 J/m², or 15%, higher. The cut's two faces differ, and charge or a field can pass between them through so thin a slab. The work may then depend on its thickness. The rigid cut has no gap, as is usual for a polar cut, whose work may be much lower with a stepped cut in a larger cell than was searched. HSE06 wasn't run in the wider cell.", "r2SCAN": 1.864, "PBEsol": 1.77, "r2SCAN+rVV10": 2.16}, {"member": "InP", "note": "From either of two starts, a single point for PBEsol's value kept under half the moments of the state that it repeats, so it may be another magnetic state's. Even in the plane's own cell, the clean faces are a reconstruction that the search found, and which may need heat to form. Relaxed as they were cut, their work without spin is 0.27 J/m², or 15%, higher. The cut's two faces differ, and charge or a field can pass between them through so thin a slab. The work may then depend on its thickness. The rigid cut has no gap, as is usual for a polar cut, whose work may be much lower with a stepped cut in a larger cell than was searched.", "r2SCAN": 1.837, "PBEsol": 1.736, "r2SCAN+rVV10": 2.09, "HSE06": 1.757}], "agreement": {"margin": 0.03, "all methods": {"on_each_member's_sign": {"agree": 2, "disagree": 0}, "on_each_pair's_order": {"agree": 0, "disagree": 0, "too_close_to_tell": 1}}, "PBEsol against r2SCAN": {"on_each_member's_sign": {"agree": 2, "disagree": 0}, "on_each_pair's_order": {"agree": 0, "disagree": 0, "too_close_to_tell": 1}, "mean_difference": -0.0975, "mean_absolute_difference_as_percent_of_the_mean_size": 5.3, "mean_absolute_difference_in_changes_between_members_as_percent_of_their_mean_size": null}, "r2SCAN+rVV10 against r2SCAN": {"on_each_member's_sign": {"agree": 2, "disagree": 0}, "on_each_pair's_order": {"agree": 0, "disagree": 0, "too_close_to_tell": 1}, "mean_difference": 0.274, "mean_absolute_difference_as_percent_of_the_mean_size": 14.8, "mean_absolute_difference_in_changes_between_members_as_percent_of_their_mean_size": null}}}, {"quantity": "the rigid work of separation, in J/m²", "methods_and_checks": ["The work of separation is the energy to part the crystal at a cut, per unit area, and so is the sum of the two new faces' energies. The rigid one moves the two sides apart with no atom relaxed, and the traction is its slope with the opening. r²SCAN relaxed a member in VASP 6.6.1 (a patched build), and any other functional is a single point on its structures, strained to its own lattice but for HSE06 and r²SCAN+rVV10. On the cases calculated so far, the main method missed its check against published measurements, most of them taken from abstracts or at second hand: Griffith's toughness was off by 31% (0.18 MPa√m) at the median of 37 measured planes of brittle crystals, and too low in 25, and the order was right in 92% of the pairs whose measurements differ by over 30%. The plane of lowest toughness was one that is seen to cleave most readily in 36 of 47 crystals."], "members": [{"member": "GaAs", "note": "From either of two starts, a single point for PBEsol's value kept under half the moments of the state that it repeats, so it may be another magnetic state's. Even in the plane's own cell, the clean faces are a reconstruction that the search found, and which may need heat to form. Relaxed as they were cut, their work without spin is 0.31 J/m², or 15%, higher. The cut's two faces differ, and charge or a field can pass between them through so thin a slab. The work may then depend on its thickness. The rigid cut has no gap, as is usual for a polar cut, whose work may be much lower with a stepped cut in a larger cell than was searched. HSE06 wasn't run in the wider cell.", "r2SCAN": 3.11, "PBEsol": 2.97, "r2SCAN+rVV10": 3.39}, {"member": "InP", "note": "From either of two starts, a single point for PBEsol's value kept under half the moments of the state that it repeats, so it may be another magnetic state's. Even in the plane's own cell, the clean faces are a reconstruction that the search found, and which may need heat to form. Relaxed as they were cut, their work without spin is 0.27 J/m², or 15%, higher. The cut's two faces differ, and charge or a field can pass between them through so thin a slab. The work may then depend on its thickness. The rigid cut has no gap, as is usual for a polar cut, whose work may be much lower with a stepped cut in a larger cell than was searched.", "r2SCAN": 3.0, "PBEsol": 2.89, "r2SCAN+rVV10": 3.25}], "agreement": {"margin": 0.03, "all methods": {"on_each_member's_sign": {"agree": 2, "disagree": 0}, "on_each_pair's_order": {"agree": 1, "disagree": 0}}, "PBEsol against r2SCAN": {"on_each_member's_sign": {"agree": 2, "disagree": 0}, "on_each_pair's_order": {"agree": 1, "disagree": 0}, "mean_difference": -0.125, "mean_absolute_difference_as_percent_of_the_mean_size": 4.1, "mean_absolute_difference_in_changes_between_members_as_percent_of_their_mean_size": 27.3}, "r2SCAN+rVV10 against r2SCAN": {"on_each_member's_sign": {"agree": 2, "disagree": 0}, "on_each_pair's_order": {"agree": 1, "disagree": 0}, "mean_difference": 0.265, "mean_absolute_difference_as_percent_of_the_mean_size": 8.7, "mean_absolute_difference_in_changes_between_members_as_percent_of_their_mean_size": 27.3}}}, {"quantity": "the peak of the rigid traction, in GPa", "methods_and_checks": ["The work of separation is the energy to part the crystal at a cut, per unit area, and so is the sum of the two new faces' energies. The rigid one moves the two sides apart with no atom relaxed, and the traction is its slope with the opening. r²SCAN relaxed a member in VASP 6.6.1 (a patched build), and any other functional is a single point on its structures, strained to its own lattice but for HSE06 and r²SCAN+rVV10. On the cases calculated so far, the main method missed its check against published measurements, most of them taken from abstracts or at second hand: Griffith's toughness was off by 31% (0.18 MPa√m) at the median of 37 measured planes of brittle crystals, and too low in 25, and the order was right in 92% of the pairs whose measurements differ by over 30%. The plane of lowest toughness was one that is seen to cleave most readily in 36 of 47 crystals."], "members": [{"member": "GaAs", "note": "From either of two starts, a single point for PBEsol's value kept under half the moments of the state that it repeats, so it may be another magnetic state's. Even in the plane's own cell, the clean faces are a reconstruction that the search found, and which may need heat to form. Relaxed as they were cut, their work without spin is 0.31 J/m², or 15%, higher. The cut's two faces differ, and charge or a field can pass between them through so thin a slab. The work may then depend on its thickness. The rigid cut has no gap, as is usual for a polar cut, whose work may be much lower with a stepped cut in a larger cell than was searched. HSE06 wasn't run in the wider cell.", "r2SCAN": 19.8, "PBEsol": 18.7, "r2SCAN+rVV10": 20.4}, {"member": "InP", "note": "From either of two starts, a single point for PBEsol's value kept under half the moments of the state that it repeats, so it may be another magnetic state's. Even in the plane's own cell, the clean faces are a reconstruction that the search found, and which may need heat to form. Relaxed as they were cut, their work without spin is 0.27 J/m², or 15%, higher. The cut's two faces differ, and charge or a field can pass between them through so thin a slab. The work may then depend on its thickness. The rigid cut has no gap, as is usual for a polar cut, whose work may be much lower with a stepped cut in a larger cell than was searched.", "r2SCAN": 17.4, "PBEsol": 16.8, "r2SCAN+rVV10": 18.0}], "agreement": {"margin": 0.3, "all methods": {"on_each_member's_sign": {"agree": 2, "disagree": 0}, "on_each_pair's_order": {"agree": 1, "disagree": 0}}, "PBEsol against r2SCAN": {"on_each_member's_sign": {"agree": 2, "disagree": 0}, "on_each_pair's_order": {"agree": 1, "disagree": 0}, "mean_difference": -0.85, "mean_absolute_difference_as_percent_of_the_mean_size": 4.6, "mean_absolute_difference_in_changes_between_members_as_percent_of_their_mean_size": 20.8}, "r2SCAN+rVV10 against r2SCAN": {"on_each_member's_sign": {"agree": 2, "disagree": 0}, "on_each_pair's_order": {"agree": 1, "disagree": 0}, "mean_difference": 0.6, "mean_absolute_difference_as_percent_of_the_mean_size": 3.2, "mean_absolute_difference_in_changes_between_members_as_percent_of_their_mean_size": 0.0}}}, {"quantity": "Griffith's toughness at its least, in MPa√m", "methods_and_checks": ["The work of separation is the energy to part the crystal at a cut, per unit area, and so is the sum of the two new faces' energies. The rigid one moves the two sides apart with no atom relaxed, and the traction is its slope with the opening. r²SCAN relaxed a member in VASP 6.6.1 (a patched build), and any other functional is a single point on its structures, strained to its own lattice but for HSE06 and r²SCAN+rVV10. On the cases calculated so far, the main method missed its check against published measurements, most of them taken from abstracts or at second hand: Griffith's toughness was off by 31% (0.18 MPa√m) at the median of 37 measured planes of brittle crystals, and too low in 25, and the order was right in 92% of the pairs whose measurements differ by over 30%. The plane of lowest toughness was one that is seen to cleave most readily in 36 of 47 crystals."], "members": [{"member": "GaAs", "note": "From either of two starts, a single point for PBEsol's value kept under half the moments of the state that it repeats, so it may be another magnetic state's. Even in the plane's own cell, the clean faces are a reconstruction that the search found, and which may need heat to form. Relaxed as they were cut, their work without spin is 0.31 J/m², or 15%, higher. The cut's two faces differ, and charge or a field can pass between them through so thin a slab. The work may then depend on its thickness. The rigid cut has no gap, as is usual for a polar cut, whose work may be much lower with a stepped cut in a larger cell than was searched. HSE06 wasn't run in the wider cell.", "r2SCAN": 0.475}, {"member": "InP", "note": "From either of two starts, a single point for PBEsol's value kept under half the moments of the state that it repeats, so it may be another magnetic state's. Even in the plane's own cell, the clean faces are a reconstruction that the search found, and which may need heat to form. Relaxed as they were cut, their work without spin is 0.27 J/m², or 15%, higher. The cut's two faces differ, and charge or a field can pass between them through so thin a slab. The work may then depend on its thickness. The rigid cut has no gap, as is usual for a polar cut, whose work may be much lower with a stepped cut in a larger cell than was searched.", "r2SCAN": 0.416}]}]}